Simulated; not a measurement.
{"formula": "Cs3HgSn4", "space_group": "Pmmn", "property": "Bader charges", "method": {"name": "r²SCAN, with Bader's analysis of the density", "program": "our DFT code", "known_error": "In our tests on over 100 crystals, our DFT code's and VASP's mean charges of an element differed by 0.01 e in the median, and by about 0.3 e at most, in perchlorates, where our DFT code's match a calculation with all the electrons."}, "notes": ["A Bader charge is not an oxidation state: in a salt it's usually smaller, and in an alloy it also counts how the atoms share the space.", "Our own script averages the atoms' charges, and gives any maximum of the density on a bond between two like atoms of a non-metal or metalloid to those atoms.", "Electrons between the atoms, as in an electride, count as an atom's unless the density has a maximum there.", "The values leave out spin–orbit coupling."], "structure": {"origin_choice": 2, "cell": {"a": 7.599, "b": 14.128, "c": 6.621}, "sites": [["Cs", "2a", 0.25, 0.25, 0.0683], ["Cs", "4e", 0.25, 0.0141, 0.667], ["Hg", "2b", 0.25, 0.75, 0.8131], ["Sn", "4e", 0.25, 0.6301, 0.1656], ["Sn", "4f", 0.5438, 0.25, 0.5584]], "relaxed_in": "r²SCAN", "starting_structure": "a guess, made by putting other elements into another crystal's structure, and relaxing or resizing it with learned potentials"}, "values": {"mean_charges_e": {"Cs": 0.71, "Hg": -0.6, "Sn": -0.38}, "mean_basin_volumes_Å3": {"Cs": 44.8, "Hg": 35.2, "Sn": 46.3}}, "ground_state": {"method": "r²SCAN", "program": "our DFT code", "energy_above_hull_meV_per_atom": 22, "magnetic_order": "none"}, "run_times": {"this_property": ["Our DFT code, r²SCAN single point with Bader charges (16 atoms, 144 k-points): 52 s on 16 vCPUs (Intel Xeon)."]}}